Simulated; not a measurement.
{"formula": "Tl2USi4O12", "space_group": "C2/c", "property": "orbital make-up of the electronic states", "method": {"name": "r²SCAN, with Löwdin's projections of the states", "program": "our DFT code", "known_error": "In our tests on 61 crystals, our DFT code and VASP agreed within 0.05 eV on a centre and 1 point on a share nine times in ten, but another choice of orbitals often changes a share by 10 to 60% of itself, and typically moves a centre by 0.1 eV, or by 0.3 for an early metal's d and 0.7 for a metal's p."}, "notes": ["Our DFT code projects the states on free atoms' orbitals, made orthogonal by Löwdin's method, and our own script averages over energy, so counts and shares are approximate.", "A shell's centre is the mean energy of the middle 80% of its filled states, over all its element's atoms, and its marks are the means around their 10% and 90% points. Its count includes its share of the bonds, so a formally empty shell has one too.", "What a shell has below the lowest energy that is counted, as in the 2s bands of N, O and F, is left out, so its count can be short.", "Energies are from the valence-band top, and states are counted down to −12 eV, or −17 for Tl 6s. A shell may have gaps between its marks, so its centre is a mean and needn't be a level. Weight in a distant band can pull a mark far out, and the centre too.", "In reality the 5f states of U are much changed by spin–orbit coupling and by correlation, which are left out, so their figures are only a rough guide.", "The shares of the highest filled and the lowest empty state are means over any states that are degenerate with them. Those within 0.3 eV can differ, since a flatter band nearby can outweigh that state.", "The rest of the states lies in shells that aren't named, such as most elements' outer s, or in no orbital, as between the atoms. Most metals' empty p shells aren't projected on, so their neighbours' counts and shares take in part of that weight.", "The d shell of U is wide enough to take in part of the neighbours' states, so its weight in the filled states can be too high.", "These states are calculated without spin–orbit coupling, which would split Tl 6p.", "The remaining notes are on the crystal's structure and ground state.", "Where empty 5f levels set the gap, that in r²SCAN can be far narrower than a hybrid functional's, and we haven't tested it against measurement.", "With spin–orbit coupling a gap in r²SCAN is usually too narrow, so it needn't be nearer the real one than the gap without."], "structure": {"cell": {"a": 18.099, "b": 6.922, "c": 11.931, "beta": 125.4}, "sites": [["Tl", "8f", 0.1964, 0.2323, 0.6114], ["U", "4c", 0.25, 0.25, 0], ["Si", "8f", 0.0458, 0.1944, -0.0082], ["Si", "8f", 0.0709, 0.4736, 0.2204], ["O", "4a", 0, 0, 0], ["O", "4e", 0, 0.3884, 0.25], ["O", "8f", 0.0324, 0.3221, 0.6386], ["O", "8f", 0.0823, 0.3206, 0.1293], ["O", "8f", 0.1282, 0.1386, 0.9832], ["O", "8f", 0.1697, 0.499, 0.8616], ["O", "8f", 0.223, 0.1023, 0.8524]], "relaxed_in": "r²SCAN", "starting_structure": "a guess, made by putting other elements into another crystal's structure, and relaxing or resizing it with learned potentials"}, "values": {"filled_shells": {"Tl 6s": {"electrons_per_atom": 1.9, "centre_eV": -2.39, "lower_mark_eV": -4.5, "upper_mark_eV": -0.5}, "Tl 6p": {"electrons_per_atom": 0.4, "centre_eV": -2.63, "lower_mark_eV": -4.6, "upper_mark_eV": -0.8}, "U 6d": {"electrons_per_atom": 1.7, "centre_eV": -3.36, "lower_mark_eV": -4.9, "upper_mark_eV": -1.7}, "U 5f": {"electrons_per_atom": 2.5, "centre_eV": -1.64, "lower_mark_eV": -3.5, "upper_mark_eV": -0.2}, "Si 3p": {"electrons_per_atom": 0.9, "centre_eV": -5.05, "lower_mark_eV": -7.6, "upper_mark_eV": -2.2}, "O 2p": {"electrons_per_atom": 5.0, "centre_eV": -2.85, "lower_mark_eV": -6.7, "upper_mark_eV": -0.8}}, "shares_within_0.3_eV_of_the_valence_band_top_percent": {"O 2p": 59, "U 5f": 25, "Tl 6s": 6, "Tl 6p": 1, "Si 3p": 1, "the rest": 8}, "shares_within_0.3_eV_of_the_conduction_band_bottom_percent": {"U 5f": 99}, "shares_of_the_highest_filled_state_percent": {"O 2p": 51, "U 5f": 28, "Tl 6s": 12, "Tl 6p": 1, "Si 3p": 1, "the rest": 8}, "shares_of_the_lowest_empty_state_percent": {"U 5f": 99}}, "ground_state": {"method": "r²SCAN", "program": "our DFT code", "energy_above_hull_meV_per_atom": 0, "magnetic_order": "none"}, "run_times": {"this_property": ["Our DFT code, r²SCAN single point with density of states (38 atoms, 5×5×5 k-mesh, 10×10×10 k-mesh for the density of states): 7.3 min on 16 vCPUs (Intel Xeon)."]}}